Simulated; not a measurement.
{"property": "how strain changes a point defect's energies", "host": "monoclinic ZrO2", "formula": "ZrO2", "defect": "Cl on a site of O paired with an interstitial F", "symbol": "Cl_O–F_i", "method": "Plane-wave PAW DFT, in a supercell of 144 sites with one k-point away from Γ, Gaussian smearing of 0.01 eV and no symmetry, at 0 K and without vibrations, dispersion or spin–orbit coupling. Each charge starts from its own lowest site, structure and spin, which a search of many sites, rebonded shapes and random moves had found in r²SCAN and HSE06, without strain and with an older build. HSE06 relaxed the atoms to 0.005 eV/Å without strain, and to 0.01 at each strain of the series. DD-r²SCAN and r²SCAN each moved the atoms again, without strain. Each method has its own lattice and elastic constants, and its cutoff's middle is 510 eV in HSE06, 570 eV in DD-r²SCAN and 570 eV in r²SCAN. DD-r²SCAN is a dielectric-dependent global hybrid on r²SCAN, whose 20.6% of exact exchange is the inverse of r²SCAN's optical permittivity. Each relaxed cell was searched for lower electronic states, with an open shell's net spin held. A strained one starts from the unstrained structure and magnetic order, so another form may come lower under strain. Dipoles come from the stress less the perfect supercell's, averaged over the defect's own symmetry. Charged formation energies have Kumagai and Oba's correction, with r²SCAN's static permittivity and its slope in the strain. Their dipoles take the band edge's own slope, in place of the program's estimated offset.", "known_error": "Against measurements, and as a share of their mean size, HSE06 missed the volumes of 12 dopants in Si, Ge, GaAs and diamond by 20% on average, the pressure shifts of 16 levels in Si, Ge, GaAs and InP by 19%, and the traceless dipoles of 6 defects in Si and diamond by 26%, with every clear sign right. Most of those levels' shifts are largely the band's own. No other host was checked, and so no oxide or nitride.", "definitions": "Strain and stress are positive in tension. The conventional cell's a lies along x and its b in the plane of x and y, and tensors are listed as xx, yy, zz, yz, xz and xy. The elastic dipole is minus the formation energy's slope in the strain, with the atoms' chemical potentials fixed. The relaxation volume is that energy's slope in the pressure, where 1 Å³ is 6.24 meV/GPa. It's the crystal's change of volume at a fixed number of sites. An atom's listed neighbours are only its nearest, and may leave out bonds that are over about a tenth longer. A charged defect's values depend on where its electrons go, and have the Fermi level tied to the valence band's top unless they name the conduction band. Where a strain splits either edge, dipoles and slopes take its mean, while the series takes the highest valence state and the lowest conduction one. Under biaxial strain the crystal is a film on the named plane with a free face, and under uniaxial stress a bar along the named direction with free sides, both by linear elasticity. The values hold only for the printed form and its copies under the host's symmetry. Any form on an unlike site or along an unlike bond wasn't strained, though it can lie close in energy and have slopes of the other sign.", "notes": ["All the methods share a supercell and k-point that needn't have the host's symmetry. Where an unpaired electron has nearly equal orbitals to choose from, that can pick one or turn the dipole."], "host_crystal": {"space_group": "P2_1/c", "a_b_c_Å": {"HSE06": [5.15, 5.197, 5.323], "DD-r²SCAN": [5.135, 5.199, 5.305], "r²SCAN": [5.153, 5.225, 5.33]}, "β_in_HSE06_degrees": 99.6, "volume_per_atom_Å3": {"HSE06": 11.71, "DD-r²SCAN": 11.65, "r²SCAN": 11.8}, "bulk_modulus_GPa": {"HSE06": 203, "DD-r²SCAN": 185, "r²SCAN": 176}, "elastic_constants_in_HSE06_GPa": {"C11": 344, "C12": 177, "C13": 107, "C15": 45, "C22": 393, "C23": 170, "C25": -6, "C33": 293, "C35": 1, "C44": 87, "C46": -10, "C55": 92, "C66": 130}, "band_gap_eV": {"HSE06": 5.3, "DD-r²SCAN": 6.02, "r²SCAN": 4.15}, "gap_under_pressure_meV_per_GPa": {"HSE06": -3.6, "DD-r²SCAN": 1.9, "r²SCAN": 0.8}, "dipole_to_add_per_unit_charge_for_the_conduction_band_in_HSE06_eV": [0.1, 3.7, -3.5, 0.0, -2.1, 0.0]}, "states": [{"charge": 2, "net_spin_μB": 0, "structure_in_HSE06": {"point_group_within_0.1_Å": "1", "in_words": "One F has 3 Zr at 2.21 to 2.38 Å, 3 O at 2.43 to 2.58 Å and 1 Cl at 2.52 Å, and lies 0.77 Å from a site of O, which in the perfect crystal has 3 neighbours at a mean 2.08 Å. One Cl lies between the sites, with 1 O at 1.70 Å and 1 Zr at 2.47 Å. The host's other largest moves are Zr by 0.35 Å and O by 0.33 Å.", "nearest_atoms_Å": ["Cl 0.18 0.81 -0.92", "F -0.21 -0.81 0.97", "O -0.27 2.37 -0.40", "Zr 1.38 -1.84 -0.15", "Zr 0.89 0.46 2.60", "Zr -1.89 0.79 0.44", "O -0.37 -0.91 3.39", "O 0.18 1.81 -3.26", "O -0.33 -2.93 -0.51", "O 2.30 -0.65 1.48"]}, "Bader_charges_and_volumes_in_HSE06": "F -0.82 e and 10.8 Å³; Cl +0.15 e and 14.2 Å³; the perfect host's O -1.36 e and 12.7 Å³; the perfect host's Zr +2.73 e and 9.8 Å³", "elastic_dipole_eV": {"HSE06": [13.4, 13.0, 26.4, -4.7, -1.2, 4.6], "DD-r²SCAN": [14.1, 14.0, 27.0, -4.8, -1.3, 4.9], "r²SCAN": [14.2, 12.7, 26.9, -4.5, -1.5, 4.5]}, "relaxation_volume_Å3": {"HSE06": 15.6, "DD-r²SCAN": 18.8, "r²SCAN": 19.8}, "relaxation_volume_with_the_Fermi_level_at_the_conduction_band_Å3": {"HSE06": 14.4, "DD-r²SCAN": 19.4, "r²SCAN": 20.0}, "slopes_of_the_formation_energy": {"meV_per_%_of_biaxial_strain": {"(0 0 1)": {"HSE06": -20, "DD-r²SCAN": -13, "r²SCAN": -3}}, "meV_per_%_of_strain_under_uniaxial_stress": {"[1 0 0]": {"HSE06": -53, "DD-r²SCAN": -79, "r²SCAN": -83}}}}, {"charge": 0, "net_spin_μB": 0, "structure_in_HSE06": {"point_group_within_0.1_Å": "1", "in_words": "One F lies between the sites, with 1 Zr at 2.17 Å, 1 O at 2.30 Å, 1 Zr at 2.33 Å, 2 O at 2.48 to 2.55 Å and 1 Cl at 2.52 Å. One Cl lies between the sites, with 2 Zr at 2.47 to 2.48 Å, 1 F at 2.52 Å, 8 O at 2.53 to 2.96 Å, 1 Zr at 2.73 Å and 1 Zr at 2.90 Å. A site of O, which in the perfect crystal has 3 neighbours at a mean 2.08 Å, is empty, with 3 Zr at 2.18 to 2.33 Å from its middle. The host's other largest moves are O by 0.44 Å, O by 0.42 Å and O by 0.40 Å.", "nearest_atoms_Å": ["F -0.23 0.98 0.82", "Cl 0.30 -0.81 -0.88", "Zr 1.18 1.50 -0.75", "Zr 0.67 -0.82 2.00", "O -0.67 0.36 2.99", "Zr -2.04 -1.39 -0.28", "O -0.55 2.52 -1.10", "O -1.04 -1.90 1.52", "O 2.22 0.26 0.97", "O -0.84 -3.06 -0.90", "O 2.28 -2.34 -1.91", "O 0.52 0.93 -2.83", "Zr 1.55 -0.81 -3.30", "O 1.81 -2.45 0.75", "O 2.75 0.26 -1.68", "O -0.18 -1.92 -3.57"]}, "Bader_charges_and_volumes_in_HSE06": "F -0.82 e and 10.8 Å³; Cl -0.68 e and 17.0 Å³", "elastic_dipole_eV": {"HSE06": [9.1, 16.0, 9.5, -1.1, 3.4, 5.2], "DD-r²SCAN": [9.4, 15.3, 10.9, -1.1, 3.7, 5.6], "r²SCAN": [9.4, 14.9, 10.8, -1.1, 3.4, 5.4]}, "relaxation_volume_Å3": {"HSE06": 7.5, "DD-r²SCAN": 7.9, "r²SCAN": 8.5}, "slopes_of_the_formation_energy": {"meV_per_%_of_biaxial_strain": {"(0 0 1)": {"HSE06": -146, "DD-r²SCAN": -124, "r²SCAN": -121}}, "meV_per_%_of_strain_under_uniaxial_stress": {"[1 0 0]": {"HSE06": 3, "DD-r²SCAN": -3, "r²SCAN": -6}}}}, {"charge": -1, "net_spin_μB": 1, "structure_in_HSE06": {"point_group_within_0.04_Å": "1", "in_words": "One F lies between the sites, with 2 Zr at 2.15 to 2.29 Å, 1 O at 2.29 Å and 2 O at 2.49 to 2.51 Å. One Cl lies between the sites, with 2 Zr at 2.47 to 2.48 Å, 8 O at 2.53 to 2.99 Å, 1 F at 2.55 Å and 2 Zr at 2.78 to 2.85 Å. A site of O, which in the perfect crystal has 3 neighbours at a mean 2.08 Å, is empty, with 2 Zr at 2.16 to 2.23 Å and 1 Zr at 2.39 Å from its middle. The host's other largest moves are O by 0.48 Å, O by 0.41 Å, O by 0.38 Å and Zr by 0.33 Å. The largest moments, in μB, are 0.45 on Zr.", "nearest_atoms_Å": ["F -0.15 1.01 0.86", "Cl 0.24 -0.81 -0.88", "Zr 1.16 1.47 -0.78", "Zr 0.64 -0.85 1.94", "O -0.71 0.30 2.96", "Zr -2.07 -1.50 -0.30", "O -0.58 2.47 -1.12", "O 2.23 0.22 0.93", "O -1.06 -1.98 1.50", "O -0.79 -3.12 -0.98", "O 0.51 0.89 -2.86", "O 2.27 -2.37 -1.95", "Zr 1.53 -0.84 -3.33", "O 1.79 -2.48 0.71", "O 2.73 0.22 -1.71", "O -0.19 -1.95 -3.61"]}, "Bader_charges_and_volumes_in_HSE06": "F -0.82 e and 10.7 Å³; Cl -0.70 e and 17.3 Å³", "elastic_dipole_eV": {"HSE06": [13.0, 16.5, 10.2, -0.9, 1.1, 3.1], "DD-r²SCAN": [14.0, 15.7, 13.2, -0.8, 1.2, 3.3], "r²SCAN": [13.5, 15.5, 12.1, -1.0, 1.1, 3.9]}, "relaxation_volume_Å3": {"HSE06": 9.4, "DD-r²SCAN": 11.4, "r²SCAN": 11.4}, "relaxation_volume_with_the_Fermi_level_at_the_conduction_band_Å3": {"HSE06": 10.0, "DD-r²SCAN": 11.1, "r²SCAN": 11.3}, "slopes_of_the_formation_energy": {"meV_per_%_of_biaxial_strain": {"(0 0 1)": {"HSE06": -194, "DD-r²SCAN": -160, "r²SCAN": -163}}, "meV_per_%_of_strain_under_uniaxial_stress": {"[1 0 0]": {"HSE06": -45, "DD-r²SCAN": -61, "r²SCAN": -57}}}}], "levels": [{"transition": "(+2/0)", "above_the_valence_band_eV": {"HSE06": 1.5, "DD-r²SCAN": 1.72, "r²SCAN": 0.68}, "growth_of_its_distance_from_the_valence_band_meV_per_GPa": {"HSE06": -25, "DD-r²SCAN": -34, "r²SCAN": -35}, "growth_of_its_distance_from_the_conduction_band_meV_per_GPa": {"HSE06": 22, "DD-r²SCAN": 36, "r²SCAN": 36}}, {"transition": "(0/-1)", "notes": ["In r²SCAN it lies outside the gap."], "above_the_valence_band_eV": {"HSE06": 5.01, "DD-r²SCAN": 5.45, "r²SCAN": 4.17}, "growth_of_its_distance_from_the_valence_band_meV_per_GPa": {"HSE06": 12, "DD-r²SCAN": 22, "r²SCAN": 18}, "growth_of_its_distance_from_the_conduction_band_meV_per_GPa": {"HSE06": -15, "DD-r²SCAN": -20, "r²SCAN": -17}}], "agreement_of_the_methods": "Each of the defect's volumes and slopes has 3 methods. Of the 14 that aren't close to zero, they agree on every sign, and their range is a median 24% of the largest size. They agree on the order of the charges' volumes.", "series_in_HSE06": {"hydrostatic_pressure": {"volume_change_%": [-1.5, 0.0, 1.5], "pressure_GPa": [2.91, 0.0, -3.05], "band_gap_eV": [5.294, 5.296, 5.311], "charge_+2": {"change_in_formation_energy_meV": [310, 0, -297], "the_same_at_the_conduction_band_meV": [306, 0, -267], "mean_distance_from_F_to_its_3_nearest_Zr_Å": [2.301, 2.308, 2.315], "mean_distance_from_Cl_to_its_1_nearest_O_Å": [1.692, 1.698, 1.701]}, "charge_0": {"change_in_formation_energy_meV": [152, 0, -143], "mean_distance_from_F_to_its_2_nearest_Zr_Å": [2.242, 2.247, 2.247], "mean_distance_from_Cl_to_its_3_nearest_Zr_Å": [2.547, 2.561, 2.575]}, "charge_-1": {"change_in_formation_energy_meV": [193, 0, -171], "mean_distance_from_F_to_its_2_nearest_Zr_Å": [2.216, 2.219, 2.22], "mean_distance_from_Cl_to_its_2_nearest_Zr_Å": [2.461, 2.472, 2.483]}, "(+2/0)_above_the_valence_band_eV": [1.421, 1.5, 1.577], "(0/-1)_above_the_valence_band_eV": [5.053, 5.011, 4.983]}, "biaxial_strain_on_(0 0 1)": {"strain_%": [-2.0, -1.0, 0.0, 1.0, 2.0], "stress_GPa": [-8.19, -4.09, 0.0, 3.97, 7.74], "volume_change_per_unit_strain": 1.05, "band_gap_eV": [5.553, 5.396, 5.296, 5.226, 5.17], "rise_of_the_valence_top_beyond_its_mean_slope_meV": [-42, -12, 0, -10, -36], "charge_+2": {"change_in_formation_energy_meV": [-49, -10, 0, -46, -146], "the_same_at_the_conduction_band_meV": [465, 190, 0, -186, -398], "mean_distance_from_F_to_its_3_nearest_Zr_Å": [2.284, 2.296, 2.308, 2.323, 2.336], "mean_distance_from_Cl_to_its_1_nearest_O_Å": [1.746, 1.723, 1.698, 1.673, 1.65]}, "charge_0": {"change_in_formation_energy_meV": [353, 156, 0, -140, -275], "mean_distance_from_F_to_its_2_nearest_Zr_Å": [2.261, 2.256, 2.247, 2.23, 2.207], "mean_distance_from_Cl_to_its_3_nearest_Zr_Å": [2.529, 2.544, 2.561, 2.578, 2.6]}, "charge_-1": {"change_in_formation_energy_meV": [473, 212, 0, -183, -354], "mean_distance_from_F_to_its_2_nearest_Zr_Å": [2.239, 2.231, 2.219, 2.203, 2.185], "mean_distance_from_Cl_to_its_2_nearest_Zr_Å": [2.441, 2.456, 2.472, 2.489, 2.506]}, "(+2/0)_above_the_valence_band_eV": [1.701, 1.583, 1.5, 1.453, 1.436], "(0/-1)_above_the_valence_band_eV": [5.131, 5.066, 5.011, 4.967, 4.932]}, "uniaxial_stress_along_[1 0 0]": {"strain_%": [-1.0, 0.0, 1.0], "stress_GPa": [-2.3, 0.0, 2.43], "volume_change_per_unit_strain": 0.47, "band_gap_eV": [5.296, 5.296, 5.285], "charge_+2": {"change_in_formation_energy_meV": [61, 0, -53], "the_same_at_the_conduction_band_meV": [61, 0, -75], "mean_distance_from_F_to_its_3_nearest_Zr_Å": [2.306, 2.308, 2.311], "mean_distance_from_Cl_to_its_1_nearest_O_Å": [1.689, 1.698, 1.706]}, "charge_0": {"change_in_formation_energy_meV": [-2, 0, 1], "mean_distance_from_F_to_its_2_nearest_Zr_Å": [2.264, 2.247, 2.226], "mean_distance_from_Cl_to_its_3_nearest_Zr_Å": [2.552, 2.561, 2.571]}, "charge_-1": {"change_in_formation_energy_meV": [44, 0, -46], "mean_distance_from_F_to_its_2_nearest_Zr_Å": [2.239, 2.219, 2.199], "mean_distance_from_Cl_to_its_2_nearest_Zr_Å": [2.465, 2.472, 2.479]}, "(+2/0)_above_the_valence_band_eV": [1.468, 1.5, 1.527], "(0/-1)_above_the_valence_band_eV": [5.057, 5.011, 4.964]}}, "run_times": ["HSE06 relaxation and search for lower states of the perfect supercell, in the DFT code (144 atoms): 37 s on one H200.", "HSE06 relaxation and search for lower states, in the DFT code, 3 runs (145 atoms): 1,222 to 2,872 s each on 16 vCPUs (AMD EPYC, Intel Xeon).", "HSE06 relaxations and searches for lower states under strain of the perfect supercell, in the DFT code, 2 runs (144 atoms): 54 to 107 s each on one H100.", "HSE06 relaxations and searches for lower states under strain of the perfect supercell, in the DFT code (144 atoms): 51 s on one H200.", "HSE06 relaxations and searches for lower states under strain, in the DFT code, 3 runs (145 atoms): 7,292 to 26,905 s each on 16 vCPUs (AMD EPYC, Intel Xeon, Intel Xeon Platinum 8259CL).", "DD-r²SCAN relaxation and search for lower states of the perfect supercell, in the DFT code (144 atoms): 49 s on one H200.", "DD-r²SCAN relaxation and search for lower states, in the DFT code, 3 runs (145 atoms): 62 to 66 s each on one H100.", "r²SCAN relaxation and search for lower states of the perfect supercell, in the DFT code (144 atoms): 147 s on 8 vCPUs (AMD EPYC).", "r²SCAN relaxation and search for lower states, in the DFT code, 3 runs (145 atoms): 304 to 374 s each on 8 vCPUs (AMD EPYC)."]}